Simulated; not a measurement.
{"formula": "Zr6RuCl15", "space_group": "Im-3m", "property": "Bader charges", "method": {"name": "r²SCAN+rVV10, with Bader's analysis of the density", "program": "our DFT code", "known_error": "In our tests on over 100 crystals, our DFT code's and VASP's mean charges of an element differed by 0.01 e in the median, and by about 0.3 e at most, in perchlorates, where our DFT code's match a calculation with all the electrons."}, "notes": ["A Bader charge is not an oxidation state: in a salt it's usually smaller, and in an alloy it also counts how the atoms share the space.", "Our own script averages the atoms' charges, and gives any maximum of the density on a bond between two like atoms of a non-metal or metalloid to those atoms.", "Electrons between the atoms, as in an electride, count as an atom's unless the density has a maximum there.", "The remaining notes are on the crystal's structure and ground state.", "Without a U, r²SCAN+rVV10 can turn an insulating oxide or halide with moments into a metal.", "r²SCAN+rVV10 can give a metal moments that are too large, or that the real one lacks, and can choose the wrong order."], "caution": "The crystal's structure or ground state is in some doubt; see the notes after the results.", "values": {"mean_charges_e": {"Zr": 2.07, "Ru": -2.22, "Cl": -0.68}, "mean_basin_volumes_Å3": {"Zr": 13.0, "Ru": 25.1, "Cl": 29.3}}, "structure": {"cell": {"a": 10.279}, "sites": [["Zr", "12e", 0.2461, 0, 0], ["Ru", "2a", 0, 0, 0], ["Cl", "6b", 0, 0.5, 0.5], ["Cl", "24h", 0, 0.2491, 0.2491]], "relaxed_in": "r²SCAN+rVV10", "starting_structure": "a guess, made by putting other elements into another crystal's structure, and relaxing or resizing it with learned potentials"}, "ground_state": {"method": "r²SCAN+rVV10", "program": "our DFT code", "energy_above_hull_meV_per_atom": 0, "magnetic_order": "ferromagnetic", "kind_of_order_is_decided_in_this_method": false}, "notes_on_the_results": {"notes": ["The remaining notes are on the crystal's structure and ground state.", "The magnetic order is undecided, since the lowest states are too close to rank with confidence.", "The ground state's Fermi level lies about 0.2 eV below a gap of about 1.1 eV, with 1 hole between them for every 22 atoms."]}, "run_times": {"this_property": ["Our DFT code, r²SCAN+rVV10 single point with Bader charges (22 atoms, 6×6×6 k-mesh, spin-polarised): 2.2 min on 16 vCPUs (Intel Xeon)."]}}